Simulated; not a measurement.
{"formula": "GeAsTe3", "space_group": "P-31m", "property": "effective masses", "method": {"name": "r²SCAN+rVV10 without spin–orbit coupling or phonons, as the bare bands' conductivity masses, averaged over each edge's carriers at 300 K", "program": "The DFT code and BoltzTraP2 26.3.1", "known_error": "In our tests against HSE06 with spin–orbit coupling, r²SCAN's mean masses were 8% off for the electrons of 12 semiconductors and 13% off for the holes of nine, which were mostly too light."}, "notes": ["A carrier's mass is the harmonic mean over directions.", "The distance to the next band is the least at one k-point, among the states within 0.1 eV of the edge.", "Spin–orbit coupling on its heavy atoms can change the masses markedly.", "Coordinates of k are in the reciprocal axes of the conventional cell."], "caution": "The crystal's structure or ground state is in some doubt; see the notes after the results.", "structure": {"cell": {"a": 7.033, "c": 7.112}, "sites": [["Ge", "2e", 0, 0, 0.1668], ["As", "2c", "1/3", "2/3", 0], ["Te", "6k", 0.355, 0, 0.2624]], "relaxed_in": "r²SCAN+rVV10", "starting_structure": "a guess, made by putting other elements into another crystal's structure, and relaxing or resizing it with learned potentials"}, "values": {"electron_mass_mₑ": 0.13, "electron_masses_by_direction_mₑ": {"in the ab plane": 0.1, "along c": 0.24}, "electron_density_of_states_mass_mₑ": 0.14, "effective_density_of_conduction_states_at_300_K_per_cm3": 1.3e+18, "conduction_bottom_at": "A", "distance_to_the_next_conduction_band_eV": 0.74, "hole_mass_mₑ": 0.46, "hole_masses_by_direction_mₑ": {"in the ab plane": 0.42, "along c": 0.57}, "hole_density_of_states_mass_mₑ": 2.3, "effective_density_of_valence_states_at_300_K_per_cm3": 8.8e+19, "valence_top_at": "near k = (0.09, 0.09, 0.44)", "distance_to_the_next_valence_band_eV": 0.56}, "ground_state": {"method": "r²SCAN+rVV10", "program": "dft", "energy_above_hull_meV_per_atom": 15, "magnetic_order": "none"}, "notes_on_the_results": {"notes": ["The remaining notes are on the crystal's structure and ground state.", "In r²SCAN+rVV10, a gap as narrow as this crystal's is often half the real one, or less."]}, "run_times": {"this_property": ["r²SCAN+rVV10 single point with band energies, 2 runs (10 atoms, 81 k-points): 6 s (bands at 1 k-point) and 12 s (bands at 33 k-points) on 4 vCPUs (AMD EPYC).", "r²SCAN+rVV10 single point with band energies, 5 runs (10 atoms, 81 k-points): from 13 s (bands at 173 k-points) to 14 s (bands at 320 k-points) on 16 vCPUs (AMD EPYC), summing to 66 s.", "BoltzTraP2, band interpolation and Boltzmann transport (10 atoms, 3 bands, 683 irreducible k-points): 13 s on 4 vCPUs (AMD EPYC).", "Together these used 20 vCPU-minutes."]}}